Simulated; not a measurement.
{"material": "P-42₁m BaS₃(100) on P6₃mc BeO(10-10)", "family": "junctions of semiconductors and insulators", "design": {"substrate": "BeO", "film": "BaS3", "fit": 1}, "method": "One abrupt interface between two stoichiometric slabs in vacuum, at 0 K, with the film strained to the substrate. Indices are on the axes of each space group's standard setting. Each crystal was relaxed beforehand in r²SCAN+rVV10 in VASP. The learned potential PET-MAD ranked its faces and endings, and with D3 chose the arrangement, and but for magnetic metals and some other magnets set the film's thinning and inner displacements and each slab's far face, which DFT holds as they are. r²SCAN+rVV10 in our DFT code (PAW, 480 eV, dipole correction) relaxed up to 6 Å on each side of the interface, and the same atoms of each slab alone, for up to three pairs of endings. The values are those of the pair with the highest work of separation less the cost of its two cuts, which is the potential's less what the bare slabs gain in DFT. Band edges are those of the unstrained bulk crystals in HSE06, plus any spin–orbit shift from r²SCAN in VASP, lined up by the atoms' potentials in each slab's middle, and followed to the interface along any field there.", "check_against_measurements": {"summary": "The valence offsets were compared with published measurements on 103 pairs, whatever face was measured, and the conduction offsets on 40, many of them derived from measured gaps. They were 0.91 and 0.93 eV off (root mean square). Half of the valence offsets were within 0.38 eV, but 19 missed by over 1 eV, and the worst by 3.9 eV. Sorted afterwards, those with a face that is said to be made neutral by a partly filled plane, or with a warning of a field, did no better than predicting no change, and those with a gap of over 6 eV were about 1.2 eV off. The work and the dipole are unchecked. About a fifth of the library was added after this comparison: most of its magnets, ordered alloys and semimetals, every crystal of over 24 atoms, and those with Pr, Nd or a noble gas.", "properties": {"valence offset": {"bar": "missed, with a mean error in a change of 0.92 eV, against a bar of 0.35 and 1.76 for predicting no change", "least_change_taken_as_resolved": "0.95 eV"}, "conduction offset": {"bar": "missed, with a mean error in a change of 0.70 eV, against a bar of 0.35 and 1.42 for predicting no change", "least_change_taken_as_resolved": "0.95 eV"}}}, "warnings": ["Nothing tests how far the two crystals would react in time, or whether this interface could be grown. Other faces, endings or oxygen contents can give very different values."], "substrate": {"formula": "BeO", "space_group": "P6_3mc", "lattice_lengths_A": [2.689, 2.689, 4.366], "face": "(10-10)", "cells_in_the_ending": 1, "outer_planes_before_relaxing": "BeO, BeO at 0.8 Å, BeO at 2.3 Å", "on_the_relaxed_bare_face": "each element's outermost atom lies at a depth of 0.0 Å for O and 0.2 Å for Be", "hse06_gap_eV": 9.59, "r2scan_rvv10_gap_without_spin_orbit_coupling_eV": 8.51, "spin_orbit_coupling_included": false, "bare_ionisation_energy_eV": 8.48, "bare_electron_affinity_eV": -1.11}, "film": {"formula": "BaS3", "space_group": "P-42_1m", "lattice_lengths_A": [6.869, 6.869, 4.164], "face": "(100)", "cells_in_the_ending": 1, "outer_planes_before_relaxing": "S, BaS at 1.2 Å, S at 2.5 Å", "on_the_relaxed_bare_face": "each element's outermost atom lies at a depth of 0.0 Å for S and 1.4 Å for Ba", "note": "The lattice lengths are the unstrained crystal's, and the bare levels the strained film's.", "hse06_gap_eV": 2.45, "r2scan_rvv10_gap_without_spin_orbit_coupling_eV": 1.77, "spin_orbit_coupling_included": true, "bare_ionisation_energy_eV": 5.98, "bare_electron_affinity_eV": 3.52}, "fit": "2 cells of BaS₃(100) on 5 of BeO(10-10), with [001] along [0001], in 58.7 Å² and 188 atoms; the film is strained by +4.9% and −2.1% in the plane and −0.4% along its normal", "values": {"valence_offset_eV": 2.5, "conduction_offset_eV": -4.65, "work_of_separation_J_per_m2": 0.69, "shortest_distance_across_A": 2.18, "interface_dipole_eV": -0.01, "alignment": "straddling (type I), with the lower conduction edge in BaS₃ and the higher valence edge in BaS₃"}, "standard_errors": {}, "definitions": {"valence_offset_eV": "The film's valence edge less the substrate's.", "conduction_offset_eV": "The film's conduction edge less the substrate's.", "work_of_separation_J_per_m2": "The energy to part the interface into two relaxed slabs, with the film still strained.", "shortest_distance_across_A": "The shortest distance between an atom of the substrate and one of the film.", "interface_dipole_eV": "How far joining raises the film's levels against the substrate's, from where a common vacuum level puts them."}, "search": ["the learned potential PET-MAD, with D3's dispersion, relaxed 32 placings, and has a work of separation of 0.78 J/m² for this one", "BeO ends, before relaxing and in one cell of its face, in BeO, BeO at 0.8 Å, BeO at 2.3 Å", "BaS₃ ends, before relaxing and in one cell of its face, in S, BaS at 1.2 Å, S at 2.5 Å"], "other_endings": [], "bonding": "shortest distance across 2.18 Å (S–Be, the film's atom first); contacts within 1.17 times their covalent radii and 0.7 Å of both atoms' shortest: S–Be 3.4 per nm² at 2.18–2.20 Å, Ba–O 3.4 per nm² at 2.88–3.05 Å, Ba–Be 1.7 per nm² at 3.55 Å", "structure": {"cell_A": [[0.0, 4.366, 0.0], [-13.443, 0.0, 0.0], [0.0, 0.0, 50.4]], "symbols": "Be O Be O Be O Be O Be O Be O Be O Be O Be O Be O Be O Be O Be O Be O Be O Be O Be O Be O Be O Be O Be O Be O Be O Be O Be O Be O Be O Be O Be O Be O Be O Be O Be O Be O Be O Be O Be O Be O Be O Be O Be O Be O Be O Be O Be O Be O Be O Be O Be O Be O Be O Be O Be O Be O Be O Be O Be O Be O Be O Be O Be O Be O Be O Be O Be O Be O Be O Be O Be O Be O S Ba S S S Ba S S S Ba S S S Ba S S S Ba S S S Ba S S S Ba S S S Ba S S S Ba S S S Ba S S S Ba S S S Ba S S", "substrate_atoms": 140, "positions_from_the_learned_potential_A": [[-8.07, 4.23, 7.39], [-8.07, 2.74, 7.17], [-9.41, 2.2, 7.8], [-9.41, 0.54, 7.87], [-9.41, 4.35, 9.49], [-9.41, 2.72, 9.46], [-8.07, 2.19, 10.21], [-8.07, 0.54, 10.22], [-8.07, 4.37, 11.77], [-8.07, 2.72, 11.77], [-9.41, 2.18, 12.55], [-9.41, 0.53, 12.55], [-9.41, 4.37, 14.1], [-9.41, 2.72, 14.1], [-8.07, 2.18, 14.88], [-8.07, 0.53, 14.88], [-8.07, 4.37, 16.43], [-8.07, 2.72, 16.43], [-9.41, 2.18, 17.2], [-9.41, 0.53, 17.2], [-9.4, 0.01, 18.75], [-9.41, 2.72, 18.75], [-10.75, 2.17, 19.45], [-10.76, 0.54, 19.53], [-8.06, 0.0, 21.16], [-8.08, 2.71, 21.06], [-9.4, 2.04, 21.54], [-9.43, 0.56, 21.82], [-5.38, 4.23, 7.39], [-5.38, 2.74, 7.17], [-6.72, 2.2, 7.8], [-6.72, 0.54, 7.87], [-6.72, 4.35, 9.49], [-6.72, 2.72, 9.46], [-5.38, 2.19, 10.21], [-5.38, 0.54, 10.22], [-5.38, 4.37, 11.77], [-5.38, 2.72, 11.77], [-6.72, 2.18, 12.55], [-6.72, 0.53, 12.55], [-6.72, 4.37, 14.1], [-6.72, 2.72, 14.1], [-5.38, 2.18, 14.88], [-5.38, 0.53, 14.88], [-5.38, 4.37, 16.43], [-5.38, 2.72, 16.43], [-6.72, 2.18, 17.2], [-6.72, 0.53, 17.2], [-6.72, 0.01, 18.76], [-6.72, 2.72, 18.76], [-8.05, 2.17, 19.49], [-8.07, 0.54, 19.52], [-5.39, 0.01, 21.14], [-5.38, 2.72, 21.13], [-6.76, 2.09, 21.8], [-6.72, 0.54, 21.8], [-2.69, 4.23, 7.39], [-2.69, 2.74, 7.17], [-4.03, 2.2, 7.8], [-4.04, 0.54, 7.87], [-4.03, 4.35, 9.49], [-4.03, 2.72, 9.46], [-2.69, 2.19, 10.21], [-2.69, 0.54, 10.22], [-2.69, 4.37, 11.77], [-2.69, 2.72, 11.77], [-4.03, 2.18, 12.55], [-4.03, 0.53, 12.55], [-4.03, 4.37, 14.1], [-4.03, 2.72, 14.1], [-2.69, 2.18, 14.88], [-2.69, 0.53, 14.88], [-2.69, 4.37, 16.43], [-2.69, 2.72, 16.43], [-4.03, 2.18, 17.2], [-4.03, 0.53, 17.2], [-4.03, 0.01, 18.76], [-4.03, 2.72, 18.78], [-5.39, 2.17, 19.5], [-5.37, 0.54, 19.54], [-2.67, 0.01, 21.19], [-2.68, 2.72, 21.14], [-4.02, 2.04, 21.53], [-4.05, 0.57, 21.91], [-0.0, 4.23, 7.39], [-0.0, 2.74, 7.17], [-1.35, 2.2, 7.8], [-1.35, 0.54, 7.87], [-1.34, 4.35, 9.49], [-1.35, 2.72, 9.46], [-0.0, 2.19, 10.21], [-0.0, 0.54, 10.22], [-0.0, 4.37, 11.77], [-0.0, 2.72, 11.77], [-1.34, 2.18, 12.55], [-1.34, 0.53, 12.55], [-1.34, 4.37, 14.1], [-1.34, 2.72, 14.1], [-0.0, 2.18, 14.88], [-0.0, 0.53, 14.88], [-0.0, 4.37, 16.43], [-0.0, 2.72, 16.43], [-1.34, 2.18, 17.2], [-1.34, 0.53, 17.2], [-1.35, 0.01, 18.76], [-1.35, 2.72, 18.75], [-2.67, 2.17, 19.51], [-2.7, 0.54, 19.54], [-0.02, 0.02, 21.12], [-13.42, 2.73, 21.03], [-1.3, 2.1, 21.8], [-1.33, 0.56, 21.77], [-10.76, 4.23, 7.39], [-10.76, 2.74, 7.17], [-12.1, 2.2, 7.8], [-12.1, 0.54, 7.87], [-12.1, 4.35, 9.49], [-12.1, 2.72, 9.46], [-10.76, 2.19, 10.21], [-10.75, 0.54, 10.22], [-10.75, 4.37, 11.77], [-10.75, 2.72, 11.77], [-12.1, 2.18, 12.55], [-12.1, 0.53, 12.55], [-12.1, 4.37, 14.1], [-12.1, 2.72, 14.1], [-10.75, 2.18, 14.88], [-10.75, 0.53, 14.88], [-10.75, 4.37, 16.43], [-10.75, 2.72, 16.43], [-12.1, 2.18, 17.2], [-12.1, 0.53, 17.2], [-12.1, 0.01, 18.75], [-12.09, 2.72, 18.75], [-0.02, 2.18, 19.47], [-13.43, 0.54, 19.51], [-10.74, 0.01, 21.13], [-10.76, 2.72, 21.1], [-12.11, 2.04, 21.49], [-12.09, 0.56, 21.86], [-3.61, 2.94, 43.23], [-1.73, 0.66, 41.79], [-4.9, 4.06, 42.09], [-12.9, 2.94, 40.84], [-2.9, 2.73, 39.72], [-5.04, 0.63, 38.55], [-1.67, 1.6, 38.49], [-0.42, 2.73, 37.3], [-3.77, 2.99, 36.33], [-1.66, 0.71, 35.1], [-5.02, 4.14, 35.12], [-12.96, 3.03, 33.88], [-2.89, 2.77, 32.9], [-4.99, 0.68, 31.68], [-1.63, 1.62, 31.71], [-0.42, 2.73, 30.46], [-3.77, 2.99, 29.49], [-1.62, 0.65, 28.26], [-5.01, 4.13, 28.29], [-12.91, 2.97, 26.97], [-2.98, 2.65, 26.16], [-4.88, 0.57, 24.71], [-1.71, 1.48, 25.01], [-0.64, 2.72, 23.79], [-10.33, 2.94, 43.23], [-8.45, 0.66, 41.79], [-11.62, 4.06, 42.09], [-6.18, 2.94, 40.84], [-9.62, 2.73, 39.72], [-11.76, 0.63, 38.55], [-8.39, 1.6, 38.49], [-7.14, 2.73, 37.3], [-10.49, 2.99, 36.33], [-8.38, 0.71, 35.1], [-11.74, 4.14, 35.12], [-6.24, 3.03, 33.88], [-9.61, 2.77, 32.9], [-11.72, 0.68, 31.68], [-8.36, 1.62, 31.71], [-7.14, 2.73, 30.46], [-10.49, 2.99, 29.49], [-8.38, 0.72, 28.19], [-11.71, 4.1, 28.23], [-6.23, 3.02, 27.04], [-9.65, 2.65, 25.91], [-11.76, 0.54, 24.63], [-8.24, 1.53, 24.87], [-6.98, 2.83, 23.84]], "relaxed_positions_A": [[-8.07, 4.23, 7.39], [-8.07, 2.74, 7.17], [-9.41, 2.2, 7.8], [-9.41, 0.54, 7.87], [-9.41, 4.35, 9.49], [-9.41, 2.72, 9.46], [-8.07, 2.19, 10.21], [-8.07, 0.54, 10.22], [-8.07, 4.37, 11.77], [-8.07, 2.72, 11.77], [-9.41, 2.18, 12.55], [-9.41, 0.53, 12.55], [-9.41, 4.37, 14.1], [-9.41, 2.72, 14.1], [-8.07, 2.18, 14.88], [-8.07, 0.53, 14.88], [-8.07, 4.37, 16.43], [-8.07, 2.72, 16.43], [-9.41, 2.18, 17.2], [-9.41, 0.53, 17.2], [-9.4, 0.01, 18.77], [-9.42, 2.71, 18.76], [-10.75, 2.17, 19.48], [-10.76, 0.53, 19.54], [-8.06, -0.0, 21.18], [-8.09, 2.71, 21.07], [-9.4, 2.04, 21.58], [-9.43, 0.55, 21.84], [-5.38, 4.23, 7.39], [-5.38, 2.74, 7.17], [-6.72, 2.2, 7.8], [-6.72, 0.54, 7.87], [-6.72, 4.35, 9.49], [-6.72, 2.72, 9.46], [-5.38, 2.19, 10.21], [-5.38, 0.54, 10.22], [-5.38, 4.37, 11.77], [-5.38, 2.72, 11.77], [-6.72, 2.18, 12.55], [-6.72, 0.53, 12.55], [-6.72, 4.37, 14.1], [-6.72, 2.72, 14.1], [-5.38, 2.18, 14.88], [-5.38, 0.53, 14.88], [-5.38, 4.37, 16.43], [-5.38, 2.72, 16.43], [-6.72, 2.18, 17.2], [-6.72, 0.53, 17.2], [-6.72, 0.01, 18.77], [-6.72, 2.72, 18.76], [-8.05, 2.17, 19.51], [-8.07, 0.53, 19.52], [-5.39, 0.01, 21.17], [-5.38, 2.72, 21.13], [-6.76, 2.09, 21.81], [-6.72, 0.54, 21.8], [-2.69, 4.23, 7.39], [-2.69, 2.74, 7.17], [-4.03, 2.2, 7.8], [-4.04, 0.54, 7.87], [-4.03, 4.35, 9.49], [-4.03, 2.72, 9.46], [-2.69, 2.19, 10.21], [-2.69, 0.54, 10.22], [-2.69, 4.37, 11.77], [-2.69, 2.72, 11.77], [-4.03, 2.18, 12.55], [-4.03, 0.53, 12.55], [-4.03, 4.37, 14.1], [-4.03, 2.72, 14.1], [-2.69, 2.18, 14.88], [-2.69, 0.53, 14.88], [-2.69, 4.37, 16.43], [-2.69, 2.72, 16.43], [-4.03, 2.18, 17.2], [-4.03, 0.53, 17.2], [-4.03, 0.01, 18.77], [-4.03, 2.72, 18.77], [-5.39, 2.17, 19.52], [-5.37, 0.54, 19.54], [-2.68, 0.01, 21.21], [-2.68, 2.72, 21.15], [-4.03, 2.05, 21.57], [-4.05, 0.57, 21.92], [-0.0, 4.23, 7.39], [-0.0, 2.74, 7.17], [-1.35, 2.2, 7.8], [-1.35, 0.54, 7.87], [-1.34, 4.35, 9.49], [-1.35, 2.72, 9.46], [-0.0, 2.19, 10.21], [0.0, 0.54, 10.22], [0.0, 4.37, 11.77], [0.0, 2.72, 11.77], [-1.34, 2.18, 12.55], [-1.34, 0.53, 12.55], [-1.34, 4.37, 14.1], [-1.34, 2.72, 14.1], [0.0, 2.18, 14.88], [0.0, 0.53, 14.88], [0.0, 4.37, 16.43], [0.0, 2.72, 16.43], [-1.34, 2.18, 17.2], [-1.34, 0.53, 17.2], [-1.35, 0.01, 18.78], [-1.35, 2.72, 18.76], [-2.68, 2.17, 19.53], [-2.7, 0.54, 19.54], [-0.02, 0.02, 21.14], [-13.42, 2.73, 21.04], [-1.3, 2.1, 21.81], [-1.33, 0.56, 21.78], [-10.76, 4.23, 7.39], [-10.76, 2.74, 7.17], [-12.1, 2.2, 7.8], [-12.1, 0.54, 7.87], [-12.1, 4.35, 9.49], [-12.1, 2.72, 9.46], [-10.76, 2.19, 10.21], [-10.75, 0.54, 10.22], [-10.75, 4.37, 11.77], [-10.75, 2.72, 11.77], [-12.1, 2.18, 12.55], [-12.1, 0.53, 12.55], [-12.1, 4.37, 14.1], [-12.1, 2.72, 14.1], [-10.75, 2.18, 14.88], [-10.75, 0.53, 14.88], [-10.75, 4.37, 16.43], [-10.75, 2.72, 16.43], [-12.1, 2.18, 17.2], [-12.1, 0.53, 17.2], [-12.1, 0.01, 18.76], [-12.09, 2.72, 18.75], [-0.01, 2.18, 19.49], [-13.43, 0.54, 19.52], [-10.75, 0.01, 21.17], [-10.76, 2.71, 21.14], [-12.12, 2.05, 21.56], [-12.09, 0.56, 21.89], [-3.58, 2.92, 43.26], [-1.7, 0.64, 41.81], [-4.87, 4.04, 42.11], [-12.88, 2.92, 40.87], [-2.88, 2.71, 39.75], [-5.02, 0.61, 38.58], [-1.65, 1.58, 38.52], [-0.4, 2.71, 37.32], [-3.75, 2.97, 36.35], [-1.64, 0.69, 35.13], [-5.0, 4.12, 35.15], [-12.93, 3.01, 33.9], [-2.86, 2.75, 32.93], [-4.97, 0.66, 31.7], [-1.61, 1.6, 31.74], [-0.4, 2.71, 30.48], [-3.75, 2.97, 29.51], [-1.6, 0.63, 28.31], [-4.98, 4.1, 28.3], [-12.89, 2.94, 27.0], [-2.91, 2.63, 26.19], [-4.89, 0.58, 24.86], [-1.65, 1.47, 25.03], [-0.6, 2.74, 23.8], [-10.31, 2.92, 43.26], [-8.43, 0.64, 41.81], [-11.6, 4.04, 42.11], [-6.15, 2.92, 40.87], [-9.6, 2.71, 39.75], [-11.74, 0.61, 38.58], [-8.37, 1.58, 38.52], [-7.12, 2.71, 37.32], [-10.47, 2.97, 36.35], [-8.36, 0.69, 35.13], [-11.72, 4.12, 35.15], [-6.21, 3.01, 33.9], [-9.59, 2.75, 32.93], [-11.69, 0.66, 31.7], [-8.33, 1.6, 31.74], [-7.12, 2.71, 30.48], [-10.47, 2.97, 29.51], [-8.36, 0.68, 28.24], [-11.69, 4.08, 28.26], [-6.2, 2.98, 27.06], [-9.61, 2.62, 25.92], [-11.76, 0.54, 24.75], [-8.2, 1.51, 24.87], [-6.95, 2.83, 23.85]], "largest_force_eV_per_A": 0.02}, "run_times": ["structure search with the learned potential PET-MAD and D3 (188 atoms): 410 s on 16 vCPUs (AMD EPYC).", "r²SCAN+rVV10 potentials and edges of a bulk crystal in our DFT code, 2 runs (4 to 8 atoms): 3 to 10 s each on 16 vCPUs (AMD EPYC, Intel Xeon).", "HSE06 band edges of a bulk crystal in our DFT code, 2 runs (4 to 8 atoms): 4 to 15 s each on 16 vCPUs (AMD EPYC, Intel Xeon).", "r²SCAN+rVV10 relaxation of a slab in our DFT code, 3 runs (48 to 188 atoms): 44 to 486 s each on 16 vCPUs (AMD EPYC, Intel Xeon).", "r²SCAN+rVV10 single point of a slab in our DFT code, 3 runs (48 to 188 atoms): 25 to 164 s each on 16 vCPUs (Intel Xeon)."]}